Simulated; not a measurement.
{"formula": "Ba4HfRu3O12", "space_group": "R-3m", "property": "magnetic ordering temperature, exchange couplings and magnons", "method": {"name": "r²SCAN linear response, with a classical Monte Carlo", "program": "The DFT code and UppASD 6.0.2"}, "notes": ["These values belong to the calculated collinear order, which may well not be the real one, and another order would have others.", "The spins are turned slightly, with all the electrons free to relax, and the energy is mapped on E = −Σ J e·e over pairs of unit vectors, so a positive J favours parallel spins.", "The model leaves out anisotropy, which can hold a collinear order against a small gain.", "The Curie–Weiss temperature is much rougher than an ordering temperature, and can have the wrong sign where couplings compete.", "A coupling's neighbours are the number of such pairs that an atom of its first site has, on average.", "With the same couplings, quantum spins S would have mean-field and Curie–Weiss temperatures (S + 1)/S times as large as these classical ones.", "An element's sites are numbered as they come in the structure.", "The values leave out spin–orbit coupling.", "The remaining notes are on the crystal's structure and ground state.", "The magnetic orders were compared without spin–orbit coupling, which is strong on Ru, and can change which is lowest.", "r²SCAN can choose the wrong magnetic order, or give one to a crystal that really has none."], "caution": "Some of these results are doubtful; see the notes after them.", "values": {"neel_temperature_K": null, "mean_field_temperature_K": null, "curie_weiss_temperature_K": -192, "model_keeps_the_order": false, "magnon_bandwidth_meV": null, "mean_spins_with_what_they_induce_μB": {"Ru2": 2.58}, "chief_couplings": [{"pair": "Ru2–Ru2", "distance_Å": 5.05, "neighbours": 1, "spins": "opposed", "J_meV": -24.5}, {"pair": "Ru2–Ru2", "distance_Å": 5.66, "neighbours": 3, "spins": "33% opposed", "J_meV": -0.9}, {"pair": "Ru2–Ru2", "distance_Å": 5.8, "neighbours": 2, "spins": "parallel", "J_meV": -4.5}, {"pair": "Ru2–Ru2", "distance_Å": 5.8, "neighbours": 4, "spins": "opposed", "J_meV": -2.7}, {"pair": "Ru2–Ru2", "distance_Å": 7.69, "neighbours": 2, "spins": "opposed", "J_meV": -2.3}, {"pair": "Ru2–Ru2", "distance_Å": 7.69, "neighbours": 4, "spins": "parallel", "J_meV": -0.5}, {"pair": "Ru2–Ru2", "distance_Å": 8.11, "neighbours": 3, "spins": "opposed", "J_meV": 0.5}, {"pair": "Ru2–Ru2", "distance_Å": 10.18, "neighbours": 6, "spins": "67% opposed", "J_meV": 0.6}]}, "structure": {"cell": {"a": 5.8, "c": 28.844}, "sites": [["Ba", "6c", 0, 0, 0.1288], ["Ba", "6c", 0, 0, 0.2867], ["Hf", "3a", 0, 0, 0], ["Ru", "3b", 0, 0, 0.5], ["Ru", "6c", 0, 0, 0.4125], ["O", "18h", 0.1553, 0.8447, 0.4555], ["O", "18h", 0.1641, 0.8359, 0.6259]], "relaxed_in": "r²SCAN", "starting_structure": "a guess, made by putting other elements into another crystal's structure, and relaxing or resizing it with learned potentials"}, "ground_state": {"method": "r²SCAN", "program": "dft", "energy_above_hull_meV_per_atom": 0, "magnetic_order": "antiferromagnetic", "kind_of_order_is_decided_in_this_method": false}, "notes_on_the_results": {"notes": ["In this calculation it is an insulator, with a gap of 0.38 eV. That is judged on a k-mesh, between whose points so narrow a gap may close. The moment on O1 (0.11 μB) counts as induced, and not as a spin. Induced moments are by Hirshfeld's partitioning.", "All of one atom's couplings add up to: Ru2 +25.8 meV. In such a sum each counts as positive where it favours this order. The model fades them out between 7 and 14 Å, and each sum is of the faded ones, though the chief couplings are given whole. In the model, parallel spins lie 38 meV per spin above this order, with the structure held.", "Cooled in UppASD, the model ends in a spiral or canted state, 3.0 meV per spin below this order. That gain is 18.5% of the cooled state's energy. In that state the Ru2–Ru2 pairs at 5.66 Å that are parallel in this order have a mean cosine of −0.92, and the Ru2–Ru2 pairs at 10.18 Å that are opposed in this order have a mean cosine of +0.92.", "In a classical Monte Carlo (UppASD) the cooled state orders at 22 K, against 124 K in mean field. Since that state isn't the collinear order that was calculated, neither of its temperatures is given as a value. Couplings from small turns may not hold so far from the calculated order, so they suggest only that turning some spins would lower it.", "The response is on a k-mesh of 54 points, with a smearing of 0.05 eV.", "The remaining notes are on the crystal's structure and ground state.", "The magnetic order is undecided, since the states that were compared may fill their orbitals differently.", "Without a U, the gap in r²SCAN of a compound with moments on an open d shell can be several times too narrow."]}, "run_times": {"this_property": ["r²SCAN single point (40 atoms, 32 k-points, spin-polarised, light settings): 20 s on 16 vCPUs (AMD EPYC).", "r²SCAN single point with exchange couplings (40 atoms, 54 k-points, spin-polarised): 5.1 min on 16 vCPUs (Intel Xeon).", "UppASD, classical Heisenberg Monte Carlo temperature scan with the model's ground state (4 spins and 158 couplings per cell, supercells of some thousands of spins): 4.2 min on 2 vCPUs (AMD EPYC).", "Together these used 95 vCPU-minutes."]}}